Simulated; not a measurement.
{"subject": "Diffusion of H along the Σ5 (210)[001] symmetric tilt boundary of Au (fcc)", "series": ["Solutes and the host's own atoms diffusing along the Σ5 (210)[001] symmetric tilt boundary of Au (fcc), in which the moving element changes", "Diffusion of H along grain boundaries of Au (fcc), in which the boundary changes", "Diffusion of H along the Σ5 (210)[001] symmetric tilt boundary of metals, in which the host changes"], "method": "Plane-wave PAW r²SCAN, at a cutoff of 510 eV, with no spin–orbit coupling, zero-point energy, tunnelling or entropy. The periodic cell has 116 sites and one defect, 8.2 Å from its images. Its size is fixed, as are the atoms at its second boundary, 13.7 Å away. The perfect crystal's cell has 108 sites, and meshes that are about as dense. A learned potential proposed the defect's forms and the hops between them, some of several atoms at once, within about 4.5 Å of the boundary. An optimiser of ours then relaxed on r²SCAN's forces the forms that might be lowest, and the forms and saddles of the lowest routes, aiming at 0.03 eV/Å, on 5 k-points and with a Gaussian smearing of 0.25 eV. Those runs had no spin. Hops in which atoms pass from site to site in a ring round the cell were left out. Each relaxed hop was traced from end to end, in steps that move no atom by more than about 0.7 Å, so a short one may have no points but its ends and its top. No frequencies were calculated. Each energy is a single point on 26 k-points, with a search for lower electronic states, extrapolated from a smearing of 0.15 eV. There the program solves a few k-points and interpolates to the rest, and the search's trials take a coarser mesh. The other methods are such single points on r²SCAN's deciding structures, on 26 k-points, scaled to their own volume of Au: PBEsol (480 eV, lengths × 0.9893) and RPBE (480 eV, lengths × 1.0183). Lengths, charges and moments are r²SCAN's. A route is a chain of hops that carries H on without end, at least partly along the named direction, and its migration barrier is its highest point over that defect's lowest form. Each activation energy counts from the lowest state in its own cell, so where the boundary binds the mover it can have a higher one than the crystal and still carry more. An activation energy adds the cost of forming that defect from the lowest state of H in the same cell, with the host's atoms taken from or given to the perfect crystal. H was made to travel only as an interstitial.", "known_errors": "In random cases without a gap, a second search, twice as hard and on another potential, changed the easiest direction's value by 0.03 eV on average (2% of the mean value), and by over 0.1 eV in 4 of 32, and the other direction's by 0.02 eV on average (1% of the mean value), and by over 0.1 eV in 3 of 32. In tests, mostly of metals' grain boundaries, a new search in a cell of about twice the area changed the easiest direction's value by 0.15 eV on average (8% of the mean value), and by over 0.1 eV in 7 of 12, and the other direction's by 0.13 eV on average (6% of the mean value), and by over 0.1 eV in 3 of 11. One ordered boundary or interface at 0 K isn't a real one, which is more disordered and has many routes.", "lab_check": "This sort missed its lab check, of activation energies in metals. Differences between guests in one metal were off by 0.41 eV, or 148% of their measured size. Differences between metals' self-diffusion were off by 0.50 eV, or 54% of their measured size. Most guests' measurements are of the triple product, which includes segregation, and were compared with the route's top over the guest in the perfect crystal. The median of three of our higher-energy boundaries stood for a polycrystal. Each was taken in its easiest direction, though a real polycrystal needs the harder ones too.", "clean_boundary": {"method": "r²SCAN", "crystal": "fcc", "sigma": 5, "disorientation_deg": 36.87, "energy_J_m2": 0.393, "excess_volume_A": 0.35, "work_of_separation_J_m2": 1.65, "roomiest_hole_radius_A": 2.23, "roomiest_hole_radius_in_the_bulk_A": 2.06, "repeat_in_coincidence_cells": 4, "found_by": "A search of 22,169 trials on interatomic potentials, ranked by the learned PET-MAD, varied the grains' slide, the boundary's number of atoms and its repeat, at the crystal's composition. r²SCAN relaxed the lowest candidates, and this is the lowest of those that ended soundly, or the simplest that ties with it. Another form lies within 3% of its energy."}, "in_the_perfect_crystal": [{"defect": "H on a site", "searched": {"PET-MAD": {"starts": 5, "forms": 1}, "r²SCAN": {"forms": 1}}, "forms": [{"form": "A", "H": {"neighbours_A": {"Au": [1.84, 1.84, 1.85]}, "next_atom_beyond_those_A": 3.34, "Voronoi_volume_A3": 14.7, "from_the_nearest_Au_site_A": 1.7, "Bader_charge_e": -0.03}, "over_the_lowest_form_eV": {"r²SCAN": 0.0}}], "lowest_form_over_the_lowest_state_of_H_here_eV": {"r²SCAN": 0.11, "PBEsol": 0.26, "RPBE": 0.02}}, {"defect": "H as an interstitial", "searched": {"PET-MAD": {"starts": 27, "forms": 3, "paths": 61}, "r²SCAN": {"forms": 1, "paths": 2, "further_tops_looked_at": 6}}, "forms": [{"form": "A", "H": {"neighbours_A": {"Au": [1.89, 1.9, 1.9, 1.9]}, "next_atom_beyond_those_A": 3.42, "Voronoi_volume_A3": 10.7, "Bader_charge_e": -0.04}, "over_the_lowest_form_eV": {"r²SCAN": 0.0}}], "lowest_form_over_the_lowest_state_of_H_here_eV": {"r²SCAN": 0.0, "PBEsol": 0.0, "RPBE": 0.0}, "main_hops": [{"hop": 1, "between_forms": ["A", "A"], "atoms_that_move_A": [["H", 2.06]], "H_at_the_top": {"neighbours_A": {"Au": [1.79, 1.8]}, "next_atom_beyond_those_A": 2.19, "Voronoi_volume_A3": 9.8, "Bader_charge_e": -0.01}, "top_over_its_two_ends_eV": {"r²SCAN": [0.17, 0.17]}, "top_over_the_lowest_form_eV": {"r²SCAN": 0.17}}], "lowest_route_in_any_direction": {"hops_in_a_repeat": 2, "repeat_A": 2.91, "highest_hop": 1, "migration_barrier_eV": {"r²SCAN": 0.17, "PBEsol": 0.12, "RPBE": 0.14}}}], "at_the_boundary": [{"defect": "H on a site", "searched": {"PET-MAD": {"starts": 35, "forms": 20}, "r²SCAN": {"forms": 6}}, "forms": [{"form": "A", "H": {"height_A": 0.07, "neighbours_A": {"Au": [1.81, 1.81, 1.91]}, "next_atom_beyond_those_A": 3.22, "Voronoi_volume_A3": 13.6, "from_the_nearest_Au_site_A": 1.69, "Bader_charge_e": -0.03}, "host_atoms_well_off_their_sites": 1, "over_the_lowest_form_eV": {"r²SCAN": 0.0}}, {"form": "B", "H": {"height_A": 0.06, "neighbours_A": {"Au": [1.72, 1.73]}, "next_atom_beyond_those_A": 3.04, "Voronoi_volume_A3": 16.0, "from_the_nearest_Au_site_A": 1.34, "Bader_charge_e": -0.02}, "over_the_lowest_form_eV": {"r²SCAN": 0.07}}, {"form": "C", "H": {"height_A": 0.06, "neighbours_A": {"Au": [1.72, 1.73]}, "next_atom_beyond_those_A": 3.04, "Voronoi_volume_A3": 16.0, "from_the_nearest_Au_site_A": 1.36, "Bader_charge_e": -0.02}, "over_the_lowest_form_eV": {"r²SCAN": 0.07}}], "lowest_form_over_the_lowest_state_of_H_here_eV": {"r²SCAN": 0.12, "PBEsol": 0.14, "RPBE": 0.11}}, {"defect": "H as an interstitial", "searched": {"PET-MAD": {"starts": 132, "forms": 72, "paths": 830}, "r²SCAN": {"forms": 12, "paths": 9, "further_tops_looked_at": 56}}, "forms": [{"form": "A", "H": {"height_A": 0.1, "neighbours_A": {"Au": [1.78, 1.81, 1.85]}, "next_atom_beyond_those_A": 3.01, "Voronoi_volume_A3": 12.9, "Bader_charge_e": -0.03}, "over_the_lowest_form_eV": {"r²SCAN": 0.0}}, {"form": "B", "H": {"height_A": 0.1, "neighbours_A": {"Au": [1.78, 1.81, 1.85]}, "next_atom_beyond_those_A": 3.0, "Voronoi_volume_A3": 12.8, "Bader_charge_e": -0.03}, "over_the_lowest_form_eV": {"r²SCAN": 0.0}}, {"form": "C", "H": {"height_A": 0.83, "neighbours_A": {"Au": [1.79, 1.8, 1.86]}, "next_atom_beyond_those_A": 3.04, "Voronoi_volume_A3": 12.8, "Bader_charge_e": -0.02}, "over_the_lowest_form_eV": {"r²SCAN": 0.07}}, {"form": "D", "H": {"height_A": 0.09, "neighbours_A": {"Au": [1.77, 1.8, 2.09]}, "next_atom_beyond_those_A": 2.64, "Voronoi_volume_A3": 12.5, "Bader_charge_e": -0.0}, "over_the_lowest_form_eV": {"r²SCAN": 0.07}}, {"form": "E", "H": {"height_A": 0.09, "neighbours_A": {"Au": [1.79, 1.81, 2.02]}, "next_atom_beyond_those_A": 2.6, "Voronoi_volume_A3": 12.4, "Bader_charge_e": -0.01}, "over_the_lowest_form_eV": {"r²SCAN": 0.08}}, {"form": "F", "H": {"height_A": 1.73, "neighbours_A": {"Au": [1.79, 1.85, 1.98]}, "next_atom_beyond_those_A": 2.59, "Voronoi_volume_A3": 12.2, "Bader_charge_e": -0.01}, "over_the_lowest_form_eV": {"r²SCAN": 0.08}}, {"form": "G", "H": {"height_A": 0.69, "neighbours_A": {"Au": [1.79, 1.84, 1.84]}, "next_atom_beyond_those_A": 2.58, "Voronoi_volume_A3": 12.6, "Bader_charge_e": -0.01}, "over_the_lowest_form_eV": {"r²SCAN": 0.1}}, {"form": "H", "H": {"height_A": 0.2, "neighbours_A": {"Au": [1.83, 1.86, 1.86]}, "next_atom_beyond_those_A": 2.78, "Voronoi_volume_A3": 12.0, "Bader_charge_e": 0.01}, "over_the_lowest_form_eV": {"r²SCAN": 0.17}}], "lowest_form_over_the_lowest_state_of_H_here_eV": {"r²SCAN": 0.0, "PBEsol": 0.0, "RPBE": 0.0}, "main_hops": [{"hop": 1, "between_forms": ["F", "C"], "atoms_that_move_A": [["H", 1.79]], "H_at_the_top": {"height_A": 1.11, "neighbours_A": {"Au": [1.71, 1.72]}, "next_atom_beyond_those_A": 2.5, "Voronoi_volume_A3": 13.0, "Bader_charge_e": -0.0}, "top_over_its_two_ends_eV": {"r²SCAN": [0.08, 0.09]}, "top_over_the_lowest_form_eV": {"r²SCAN": 0.16}}, {"hop": 2, "between_forms": ["B", "G"], "atoms_that_move_A": [["H", 1.52]], "H_at_the_top": {"height_A": 0.03, "neighbours_A": {"Au": [1.75, 1.76]}, "next_atom_beyond_those_A": 2.21, "Voronoi_volume_A3": 12.5, "Bader_charge_e": -0.0}, "top_over_its_two_ends_eV": {"r²SCAN": [0.17, 0.07]}, "top_over_the_lowest_form_eV": {"r²SCAN": 0.17}}, {"hop": 3, "between_forms": ["F", "G"], "atoms_that_move_A": [["H", 2.11]], "H_at_the_top": {"height_A": 1.23, "neighbours_A": {"Au": [1.71, 1.78]}, "next_atom_beyond_those_A": 2.48, "Voronoi_volume_A3": 12.3, "Bader_charge_e": 0.0}, "top_over_its_two_ends_eV": {"r²SCAN": [0.1, 0.08]}, "top_over_the_lowest_form_eV": {"r²SCAN": 0.18}}, {"hop": 4, "between_forms": ["D", "E"], "atoms_that_move_A": [["H", 1.75]], "H_at_the_top": {"height_A": 0.22, "neighbours_A": {"Au": [1.72, 1.8]}, "next_atom_beyond_those_A": 2.41, "Voronoi_volume_A3": 12.3, "Bader_charge_e": -0.02}, "top_over_its_two_ends_eV": {"r²SCAN": [0.12, 0.12]}, "top_over_the_lowest_form_eV": {"r²SCAN": 0.19}}, {"hop": 5, "between_forms": ["H", "C"], "atoms_that_move_A": [["H", 1.25]], "H_at_the_top": {"height_A": 0.4, "neighbours_A": {"Au": [1.76, 1.78]}, "next_atom_beyond_those_A": 2.23, "Voronoi_volume_A3": 12.2, "Bader_charge_e": 0.01}, "top_over_its_two_ends_eV": {"r²SCAN": [0.02, 0.12]}, "top_over_the_lowest_form_eV": {"r²SCAN": 0.2}}, {"hop": 6, "between_forms": ["A", "E"], "atoms_that_move_A": [["H", 2.23]], "H_at_the_top": {"height_A": 0.23, "neighbours_A": {"Au": [1.75, 1.78]}, "next_atom_beyond_those_A": 2.37, "Voronoi_volume_A3": 11.6, "Bader_charge_e": -0.01}, "top_over_its_two_ends_eV": {"r²SCAN": [0.2, 0.12]}, "top_over_the_lowest_form_eV": {"r²SCAN": 0.2}}, {"hop": 7, "between_forms": ["B", "D"], "atoms_that_move_A": [["H", 2.23]], "H_at_the_top": {"height_A": 0.24, "neighbours_A": {"Au": [1.76, 1.78]}, "next_atom_beyond_those_A": 2.34, "Voronoi_volume_A3": 11.6, "Bader_charge_e": -0.01}, "top_over_its_two_ends_eV": {"r²SCAN": [0.2, 0.13]}, "top_over_the_lowest_form_eV": {"r²SCAN": 0.2}}, {"hop": 8, "between_forms": ["H", "G"], "atoms_that_move_A": [["H", 1.65]], "H_at_the_top": {"height_A": 0.05, "neighbours_A": {"Au": [1.74, 1.75]}, "next_atom_beyond_those_A": 2.38, "Voronoi_volume_A3": 12.1, "Bader_charge_e": 0.03}, "top_over_its_two_ends_eV": {"r²SCAN": [0.04, 0.12]}, "top_over_the_lowest_form_eV": {"r²SCAN": 0.22}}], "lowest_route_along_[001]": {"hops_in_a_repeat": 5, "repeat_A": {"[001]": 8.25, "[1-20]": 0.0}, "highest_hop": 7, "migration_barrier_eV": {"r²SCAN": 0.2, "PBEsol": 0.15, "RPBE": 0.19}}, "lowest_route_along_[1-20]": {"hops_in_a_repeat": 8, "repeat_A": {"[001]": 0.0, "[1-20]": 9.22}, "highest_hop": 8, "migration_barrier_eV": {"r²SCAN": 0.22, "PBEsol": 0.18, "RPBE": 0.2}}}], "result": {"in the perfect crystal": {"carried_in_r²SCAN_by": "H as an interstitial", "activation_energy_eV": {"r²SCAN": 0.17, "PBEsol": 0.12, "RPBE": 0.14}}, "along [001]": {"carried_in_r²SCAN_by": "H as an interstitial", "activation_energy_eV": {"r²SCAN": 0.2, "PBEsol": 0.15, "RPBE": 0.19}}, "along [1-20]": {"carried_in_r²SCAN_by": "H as an interstitial", "activation_energy_eV": {"r²SCAN": 0.22, "PBEsol": 0.18, "RPBE": 0.2}}, "segregation_energy_eV_negative_if_bound": {"r²SCAN": -0.38, "PBEsol": -0.37, "RPBE": -0.35}, "easiest_top_over_the_lowest_state_in_the_perfect_crystal_eV": {"r²SCAN": -0.17, "PBEsol": -0.23, "RPBE": -0.15}, "easiest_direction_less_the_perfect_crystal_eV": {"r²SCAN": 0.03, "PBEsol": 0.03, "RPBE": 0.05}, "agreement": "In r²SCAN, PBEsol and RPBE the difference is within 0.05 eV of zero.", "with_the_segregation_energy_counted": {"about": "That difference plus the segregation energy is the change in the activation energy of the flux of H, while it's dilute and in equilibrium with the perfect crystal. A strongly bound one soon fills its sites, and then gains less.", "easiest_direction_less_the_perfect_crystal_eV": {"r²SCAN": -0.35, "PBEsol": -0.35, "RPBE": -0.29}, "agreement": "The methods agree on the sign. In r²SCAN, PBEsol and RPBE that flux has a lower activation energy along the boundary. They span 0.06 eV, or 17% of the largest."}, "log10_rates": {"about": "The common logarithm of (kT/h) exp(−E/kT), per second, with that activation energy as E. The prefactor is assumed, and entropies and correlation are left out, so it may be off by a few powers of ten.", "at_100_C": {"easiest direction": {"r²SCAN": 10.2, "PBEsol": 10.9, "RPBE": 10.3, "spread": 0.7}, "perfect crystal": {"r²SCAN": 10.6, "PBEsol": 11.3, "RPBE": 11.0, "spread": 0.7}}, "at_400_C": {"easiest direction": {"r²SCAN": 11.6, "PBEsol": 12.0, "RPBE": 11.7, "spread": 0.4}, "perfect crystal": {"r²SCAN": 11.9, "PBEsol": 12.2, "RPBE": 12.1, "spread": 0.3}}}}, "structures": {"of": "H as an interstitial, at the boundary, relaxed in r²SCAN", "cell_A": [[8.249, 0.0, 0.0], [0.0, 9.2226, 0.0], [0.0, 0.0, 27.4484]], "boundary_at_z_A": 13.72, "symbols": "Au Au Au Au Au Au Au Au Au Au Au Au Au Au Au Au Au Au Au Au Au Au Au Au Au Au Au Au Au Au Au Au Au Au Au Au Au Au Au Au Au Au Au Au Au Au Au Au Au Au Au Au Au Au Au Au Au Au Au Au Au Au Au Au Au Au Au Au Au Au Au Au Au Au Au Au Au Au Au Au Au Au Au Au Au Au Au Au Au Au Au Au Au Au Au Au Au Au Au Au Au Au Au Au Au Au Au Au Au Au Au Au Au Au Au Au H", "lowest_form_A": [[4.62, 3.72, 0.49], [1.56, 3.72, 0.5], [7.22, 8.39, 0.56], [3.09, 1.33, 0.61], [7.22, 1.81, 1.34], [5.21, 6.38, 1.35], [0.98, 6.38, 1.35], [0.98, 1.77, 26.1], [5.21, 1.76, 26.1], [7.22, 6.43, 26.11], [3.09, 5.94, 26.84], [7.22, 3.78, 26.89], [1.56, 8.34, 26.95], [4.62, 8.33, 26.95], [5.06, 0.04, 2.18], [1.12, 0.03, 2.18], [7.21, 4.55, 2.21], [3.09, 4.75, 2.5], [5.12, 2.76, 3.11], [1.05, 2.76, 3.11], [3.09, 7.47, 3.14], [7.21, 7.37, 3.18], [3.09, 0.98, 4.0], [7.21, 0.92, 4.05], [5.2, 5.54, 4.15], [0.97, 5.54, 4.15], [1.03, 8.33, 4.98], [5.14, 8.32, 4.98], [7.21, 3.67, 5.03], [3.08, 3.67, 5.09], [5.14, 1.86, 5.89], [1.02, 1.85, 5.9], [3.09, 6.46, 5.92], [7.2, 6.48, 5.95], [3.08, 0.02, 6.81], [7.21, 0.03, 6.82], [1.01, 4.61, 6.88], [5.14, 4.61, 6.9], [1.02, 7.39, 7.74], [5.13, 7.4, 7.77], [7.2, 2.77, 7.8], [3.07, 2.77, 7.83], [5.14, 0.96, 8.62], [1.02, 0.96, 8.69], [3.07, 5.55, 8.68], [7.19, 5.54, 8.69], [7.25, 8.31, 9.56], [3.02, 8.32, 9.58], [1.0, 3.7, 9.63], [5.14, 3.65, 9.7], [1.01, 6.5, 10.53], [5.13, 6.38, 10.53], [7.18, 1.86, 10.6], [3.12, 1.86, 10.63], [5.14, 9.08, 11.21], [1.01, 0.06, 11.53], [7.16, 4.64, 11.47], [3.07, 4.67, 11.45], [7.22, 7.43, 12.37], [3.03, 7.44, 12.41], [1.02, 2.8, 12.36], [5.01, 3.24, 12.74], [1.0, 5.45, 13.2], [6.73, 0.79, 13.23], [3.61, 0.83, 13.24], [3.64, 5.41, 14.2], [6.62, 5.42, 14.16], [1.06, 0.88, 14.31], [5.16, 7.84, 14.4], [1.11, 7.42, 15.07], [3.11, 2.81, 15.09], [7.34, 2.85, 15.17], [3.22, 9.21, 15.95], [7.17, 9.16, 15.94], [1.1, 4.68, 15.95], [5.18, 4.47, 16.26], [3.17, 6.46, 16.83], [7.23, 6.43, 16.79], [5.2, 1.75, 16.92], [1.08, 1.84, 16.96], [5.2, 8.22, 17.74], [1.06, 8.28, 17.79], [3.08, 3.68, 17.91], [7.31, 3.69, 17.91], [7.24, 0.89, 18.73], [3.13, 0.89, 18.75], [1.06, 5.56, 18.76], [5.19, 5.55, 18.85], [3.12, 7.36, 19.62], [7.25, 7.36, 19.63], [5.18, 2.76, 19.69], [1.06, 2.76, 19.72], [5.19, 9.2, 20.55], [1.05, 9.2, 20.55], [7.25, 4.62, 20.64], [3.11, 4.62, 20.65], [7.23, 1.84, 21.49], [3.12, 1.83, 21.52], [1.05, 6.45, 21.55], [5.18, 6.46, 21.57], [3.11, 8.27, 22.36], [7.24, 8.26, 22.42], [5.17, 3.7, 22.47], [1.05, 3.7, 22.47], [0.99, 0.92, 23.29], [5.22, 0.91, 23.3], [7.23, 5.52, 23.4], [3.1, 5.59, 23.45], [7.22, 2.75, 24.27], [3.1, 2.85, 24.31], [1.07, 7.37, 24.34], [5.14, 7.37, 24.34], [3.1, 0.14, 24.94], [7.23, 9.15, 25.24], [1.12, 4.64, 25.27], [5.07, 4.65, 25.26], [6.19, 2.46, 13.83]], "top_of_the_easiest_route_A": [[4.62, 3.72, 0.49], [1.56, 3.72, 0.5], [7.22, 8.39, 0.56], [3.09, 1.33, 0.61], [7.22, 1.81, 1.34], [5.21, 6.38, 1.35], [0.98, 6.38, 1.35], [0.98, 1.77, 26.1], [5.21, 1.76, 26.1], [7.22, 6.43, 26.11], [3.09, 5.94, 26.84], [7.22, 3.78, 26.89], [1.56, 8.34, 26.95], [4.62, 8.33, 26.95], [5.07, 0.04, 2.18], [1.12, 0.03, 2.18], [7.22, 4.54, 2.21], [3.1, 4.75, 2.5], [5.14, 2.76, 3.11], [1.07, 2.75, 3.11], [3.1, 7.46, 3.14], [7.22, 7.36, 3.18], [3.1, 0.98, 4.0], [7.23, 0.91, 4.05], [5.22, 5.53, 4.15], [0.99, 5.53, 4.15], [1.05, 8.31, 4.98], [5.16, 8.31, 4.98], [7.23, 3.66, 5.03], [3.1, 3.66, 5.09], [5.17, 1.84, 5.88], [1.05, 1.84, 5.9], [3.12, 6.45, 5.93], [7.23, 6.46, 5.96], [3.11, 0.0, 6.81], [7.24, 0.01, 6.81], [1.05, 4.59, 6.89], [5.18, 4.6, 6.9], [1.06, 7.36, 7.74], [5.17, 7.38, 7.76], [7.25, 2.76, 7.8], [3.11, 2.76, 7.82], [5.19, 0.95, 8.6], [1.05, 0.94, 8.68], [3.12, 5.51, 8.72], [7.24, 5.5, 8.72], [7.3, 8.29, 9.55], [3.07, 8.29, 9.56], [1.06, 3.69, 9.66], [5.18, 3.62, 9.71], [1.05, 6.45, 10.54], [5.2, 6.36, 10.54], [7.23, 1.86, 10.6], [3.15, 1.83, 10.59], [5.22, 9.12, 11.18], [1.05, 0.06, 11.5], [7.15, 4.58, 11.54], [3.21, 4.55, 11.51], [7.29, 7.45, 12.37], [3.14, 7.47, 12.26], [1.07, 2.78, 12.38], [5.2, 3.31, 13.13], [1.04, 5.41, 13.17], [6.73, 0.9, 13.22], [3.68, 0.9, 13.23], [3.66, 5.49, 14.22], [6.72, 5.51, 14.24], [1.07, 0.83, 14.28], [5.24, 7.94, 14.4], [0.94, 7.4, 15.09], [3.06, 2.86, 15.06], [7.28, 2.85, 15.09], [3.18, 9.22, 15.94], [7.16, 9.24, 15.95], [1.03, 4.68, 15.96], [5.17, 4.47, 16.24], [3.1, 6.47, 16.87], [7.17, 6.47, 16.88], [5.16, 1.77, 16.91], [1.04, 1.86, 16.92], [5.15, 8.25, 17.74], [1.04, 8.31, 17.8], [3.04, 3.69, 17.88], [7.27, 3.68, 17.9], [7.22, 0.91, 18.74], [3.1, 0.92, 18.74], [1.02, 5.56, 18.78], [5.16, 5.56, 18.83], [3.09, 7.38, 19.64], [7.22, 7.38, 19.64], [5.15, 2.78, 19.68], [1.04, 2.76, 19.71], [5.16, 9.21, 20.55], [1.03, 9.21, 20.56], [7.22, 4.62, 20.64], [3.09, 4.62, 20.64], [7.21, 1.85, 21.49], [3.1, 1.84, 21.52], [1.03, 6.46, 21.55], [5.16, 6.46, 21.56], [3.09, 8.28, 22.36], [7.22, 8.27, 22.42], [5.15, 3.7, 22.47], [1.04, 3.71, 22.47], [0.98, 0.92, 23.3], [5.21, 0.92, 23.3], [7.22, 5.52, 23.4], [3.09, 5.59, 23.45], [7.22, 2.76, 24.27], [3.1, 2.86, 24.31], [1.06, 7.37, 24.34], [5.13, 7.37, 24.34], [3.09, 0.14, 24.94], [7.22, 9.16, 25.24], [1.12, 4.64, 25.26], [5.07, 4.65, 25.26], [2.98, 7.11, 13.97]]}, "run_times": ["search for forms and paths on the learned potential PET-MAD, 18 runs (108 to 117 atoms): 2 to 410 s each on 8 vCPUs (AMD EPYC, Intel Xeon).", "search for forms and paths on the learned potential PET-MAD (117 atoms): 3,744 s on 16 vCPUs (Intel Xeon).", "force constants on the learned potential PET-MAD, from which DFT's optimiser starts, 21 runs (116 to 117 atoms): 30 to 87 s each on 8 vCPUs (AMD EPYC, Intel Xeon).", "r²SCAN relaxations of forms, paths and saddles in the DFT code, 16 runs (116 to 117 atoms): 209 to 846 s each on 16 vCPUs (AMD EPYC, AMD EPYC 9755, Intel Xeon, Intel Xeon 6975P-C).", "r²SCAN single point, with a search for lower electronic states, in the DFT code, 5 runs (109 to 116 atoms): 302 to 1,284 s each on 16 vCPUs (AMD EPYC 9755, Intel Xeon 6975P-C).", "PBEsol stresses of the perfect crystal, for its lattice, in the DFT code (1 atoms): 5 s on 16 vCPUs (AMD EPYC).", "PBEsol single point, with a search for lower electronic states, in the DFT code, 3 runs (109 to 116 atoms): 173 to 635 s each on 16 vCPUs (AMD EPYC 9755, Intel Xeon 6975P-C).", "RPBE stresses of the perfect crystal, for its lattice, in the DFT code (1 atoms): 8 s on 16 vCPUs (AMD EPYC).", "RPBE single point, with a search for lower electronic states, in the DFT code, 3 runs (109 to 116 atoms): 168 to 657 s each on 16 vCPUs (AMD EPYC 9755, Intel Xeon 6975P-C).", "r²SCAN relaxations of forms, paths and saddles in the DFT code, 17 runs (117 atoms): 14 to 68 s each on one H100.", "r²SCAN single point, with a search for lower electronic states, in the DFT code, 19 runs (108 to 117 atoms): 38 to 50 s each on one H100.", "PBEsol single point, with a search for lower electronic states, in the DFT code, 9 runs (108 to 117 atoms): 23 to 40 s each on one H100.", "RPBE single point, with a search for lower electronic states, in the DFT code, 9 runs (108 to 117 atoms): 17 to 30 s each on one H100.", "r²SCAN relaxations of forms, paths and saddles in the DFT code, 7 runs (108 to 109 atoms): 375 to 3,646 s each on 8 vCPUs (AMD EPYC, AMD EPYC 9755, Intel Xeon)."]}